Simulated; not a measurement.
{"material": "amorphous Si₉₅Ta₅ oxynitride with 25% N", "family": "silicate, aluminate and oxynitride glasses", "design": {"Al": 0, "Mg": 0, "Sr": 0, "La": 0, "Y": 0, "Sc": 0, "Ta": 5, "Ti": 0, "nitrogen": 25}, "nominal_atomic_percent": {"Si": 33.93, "Ta": 1.79, "O": 48.21, "N": 16.07}, "method": "One small cell of this glass, which a learned potential quenched from the melt. r²SCAN in the DFT code relaxed the atoms without spin, in a cell whose volume the potential had set, and HSE06 was run on the result. A gap lies between a cell's highest filled and lowest empty levels at Γ, so tail and defect states count. The formation energy is from the elements' crystals and O₂ and N₂ molecules, with no correction. The quench is many orders of magnitude faster than any real melt's, and the glass has no hydrogen or pores, so a deposited film may be denser or lighter. This composition may crystallise, unmix or lose nitrogen when it is really melted.", "check_against_measurements": "None of these values has been checked against measurements.", "atoms_in_the_cell": {"N": 12, "O": 37, "Si": 25, "Ta": 2}, "shows_crystalline_order": false, "formation_energy_ev_per_atom": -2.301, "r2scan_gap_ev": 2.834, "hse06_gap_ev": 3.8, "relaxation": {"converged": true, "steps": 7, "energy_change_ev": -0.147, "largest_force_left_ev_per_angstrom": 0.048}, "structure_from_the_learned_potential": {"cubic_cell_side_angstrom": 10.113, "positions_angstrom": {"N": [[1.58, 4.086, 0.253], [7.519, 5.711, 7.131], [3.436, 3.633, 2.489], [2.165, 8.028, 9.64], [4.815, 6.149, 7.63], [7.758, 1.724, 3.624], [6.583, 8.423, 7.389], [9.168, 2.73, 0.831], [4.321, 9.177, 7.202], [3.315, 3.289, 7.999], [4.995, 7.889, 9.836], [9.756, 4.657, 5.622]], "O": [[7.597, 3.12, 6.163], [1.839, 5.939, 7.882], [9.544, 5.772, 0.19], [10.068, 7.826, 8.324], [3.28, 6.156, 1.236], [7.488, 0.676, 1.461], [5.903, 3.731, 8.466], [6.323, 3.129, 1.795], [2.416, 4.442, 5.543], [1.414, 1.568, 1.797], [0.173, 7.596, 1.81], [5.467, 2.837, 4.377], [6.598, 5.827, 9.769], [3.629, 8.767, 4.523], [5.55, 1.183, 8.178], [8.513, 5.927, 3.047], [6.434, 0.766, 5.818], [1.13, 5.309, 2.703], [1.519, 2.368, 4.183], [8.74, 8.202, 5.999], [0.725, 2.315, 6.384], [1.996, 8.176, 6.69], [6.793, 7.01, 4.804], [2.574, 0.552, 5.888], [0.218, 10.082, 4.942], [0.267, 7.451, 4.222], [3.625, 8.692, 1.887], [6.421, 7.187, 2.041], [3.907, 2.284, 10.051], [9.922, 9.989, 0.387], [3.513, 0.922, 3.153], [8.359, 9.115, 3.52], [9.25, 3.945, 8.369], [5.769, 9.715, 3.211], [7.857, 8.098, 0.123], [5.801, 5.133, 3.318], [1.229, 1.766, 9.358]], "Si": [[0.302, 1.431, 0.583], [0.929, 3.704, 5.485], [7.425, 7.301, 6.329], [10.081, 6.455, 2.957], [6.927, 6.31, 3.327], [5.065, 7.876, 8.087], [6.47, 7.272, 0.419], [1.558, 7.565, 8.158], [3.125, 9.146, 6.037], [5.224, 3.663, 2.948], [3.442, 7.702, 0.585], [4.806, 2.538, 8.674], [2.426, 2.863, 9.486], [6.269, 5.317, 8.26], [2.545, 2.154, 2.802], [6.86, 2.192, 5.036], [7.302, 0.131, 3.012], [9.463, 8.712, 4.667], [9.824, 4.24, 9.938], [7.754, 2.274, 1.861], [1.196, 1.154, 5.371], [2.348, 4.87, 1.643], [4.153, 9.53, 3.158], [5.828, 10.051, 7.097], [8.623, 4.339, 6.815]], "Ta": [[9.74, 8.068, 0.087], [3.232, 5.007, 7.152]]}}, "structure_relaxed_by_dft": {"cubic_cell_side_angstrom": 10.113, "positions_angstrom": {"N": [[1.582, 4.093, 0.256], [7.523, 5.7, 7.13], [3.439, 3.631, 2.488], [2.117, 8.007, 9.672], [4.807, 6.147, 7.627], [7.744, 1.712, 3.62], [6.586, 8.419, 7.394], [9.159, 2.73, 0.828], [4.313, 9.175, 7.205], [3.308, 3.321, 8.02], [4.991, 7.891, 9.826], [9.792, 4.686, 5.658]], "O": [[7.616, 3.121, 6.164], [1.839, 5.882, 7.958], [9.565, 5.792, 0.174], [10.07, 7.785, 8.323], [3.287, 6.158, 1.221], [7.473, 0.658, 1.463], [5.912, 3.731, 8.475], [6.326, 3.119, 1.809], [2.423, 4.452, 5.534], [1.416, 1.606, 1.784], [0.178, 7.612, 1.793], [5.484, 2.87, 4.394], [6.6, 5.835, 9.767], [3.632, 8.767, 4.54], [5.535, 1.187, 8.144], [8.521, 5.936, 3.038], [6.414, 0.755, 5.787], [1.129, 5.322, 2.69], [1.527, 2.368, 4.205], [8.749, 8.209, 6.001], [0.713, 2.317, 6.393], [2.039, 8.07, 6.691], [6.81, 7.009, 4.809], [2.525, 0.511, 5.924], [0.182, 10.1, 4.924], [0.264, 7.469, 4.198], [3.603, 8.69, 1.891], [6.431, 7.208, 2.031], [3.916, 2.268, 10.034], [9.965, 10.003, 0.377], [3.503, 0.917, 3.169], [8.332, 9.103, 3.518], [9.269, 3.953, 8.369], [5.752, 9.718, 3.212], [7.863, 8.093, 0.091], [5.822, 5.146, 3.302], [1.237, 1.762, 9.345]], "Si": [[0.3, 1.449, 0.569], [0.945, 3.702, 5.488], [7.443, 7.299, 6.336], [10.082, 6.474, 2.931], [6.941, 6.333, 3.324], [5.058, 7.86, 8.071], [6.475, 7.283, 0.411], [1.552, 7.54, 8.182], [3.111, 9.116, 6.051], [5.238, 3.674, 2.96], [3.436, 7.708, 0.575], [4.809, 2.543, 8.658], [2.426, 2.866, 9.505], [6.271, 5.317, 8.263], [2.538, 2.152, 2.813], [6.876, 2.198, 5.038], [7.283, 0.131, 3.016], [9.452, 8.718, 4.65], [9.815, 4.26, 9.937], [7.747, 2.251, 1.859], [1.174, 1.149, 5.388], [2.355, 4.885, 1.638], [4.137, 9.518, 3.167], [5.83, 10.045, 7.072], [8.639, 4.337, 6.816]], "Ta": [[9.747, 8.085, 0.08], [3.216, 5.019, 7.167]]}}, "run_times": ["a learned potential's quench at 7 K/ps in LAMMPS, 4 melts to a run, 4 runs (401 to 403 atoms): 3,527 to 4,982 s each on 4 vCPUs (AMD EPYC, Intel Xeon).", "a learned potential's quench of 6 small cells in LAMMPS (81 atoms): 281 s on 4 vCPUs (AMD EPYC).", "r²SCAN relaxation, 6 runs (76 to 84 atoms): 16 to 146 s each on 16 vCPUs (AMD EPYC, Intel Xeon).", "r²SCAN single point, 6 runs (76 to 84 atoms): 5 to 16 s each on 16 vCPUs (AMD EPYC, Intel Xeon).", "HSE06 single point, 6 runs (76 to 84 atoms): 12 to 53 s each on 16 vCPUs (AMD EPYC, Intel Xeon)."]}